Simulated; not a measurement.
{"reaction": "Rh(hfac)(CO) + SiH2Cl2 → Rh(SiH2Cl)(hfac)Cl(CO)", "what": "Oxidative addition in the gas: the metal inserts into the Si–Cl bond of SiH2Cl2.", "abbreviations": {"hfac": "hexafluoroacetylacetonate, C5HO2F6"}, "about": "One reaction of two uncharged molecules in the gas. The first is a precursor for atomic layer or chemical vapour deposition, a fragment of one or the product of its earlier exchanges, and the other a co-reactant, etchant, by-product or radical that it may meet. Such reactions run where doses overlap, and are only analogues of those on a surface. The reaction was listed by rule, so the same pair may react faster in another way, and its molecules may never have been made. Each is taken as a monomer, though some, such as BH3 and many of Al's, dimerise. Formulas show which atoms are joined, and no multiple bonds.", "method": {"program": "PySCF 2.15.1, in Gaussian basis sets with density fitting. Elements beyond Kr have scalar-relativistic core potentials, and lighter ones no relativity.", "search": "The learned potential OrbMol-v2 searched each molecule's shapes, conformers and spins. It sought the path from random guesses with the bonds half made, and by drawing the free molecules together, and followed each saddle down on both sides. Isomers of one complex are taken to interconvert freely.", "structures": "The lowest few forms of each molecule and the lowest path's saddles were relaxed in ωB97X-D3(BJ), in def2-TZVP with def2-SVP on C and H. So were that path's intermediates, and the reactants' complex and the deepest one where the potential binds them by over 34 kJ/mol, in one whole spin. That functional also gave the harmonic vibrations (by finite differences), the dipoles, the Mayer bond orders and the Hirshfeld charges, whose free atoms are spherical, spin-restricted Hartree–Fock ones.", "energies": "Single points on those structures in def2-TZVPD, with no counterpoise correction. ωB97M-V is the main method, and each molecule has the spin that is lowest in it. Open shells are unrestricted, and so is a singlet saddle, pair's complex or molecule with a partly filled d shell, where ωB97X-D3(BJ) finds that lower. Those states were tested for stability only in that functional, from which the others start. The d⁰ molecules of Cr, Ru and Os were tested too, unless a doubt says otherwise, but are taken as open shells only where all four functionals prefer that by 8 kJ/mol or more, since exact exchange favours it. Other singlet molecules are restricted and untested. r²SCAN has no exact exchange, and usually puts barriers too low. Spin–orbit coupling is left out, but for the levels of free O, OH and halogen atoms, which are from separate first-order PBE0 runs in our DFT code.", "thermal_terms": "Ideal gases at 1 bar, of rigid rotors with unscaled harmonic vibrations, each in one conformer. The entropy of modes under about 100 cm⁻¹ is damped by Grimme's formula. All the methods share these terms.", "rates": "Transition-state theory from the free reactants over each saddle, with Eckart's tunnelling. That is in series with their meeting, as hard spheres 5 Å across, and with the products' parting, by detailed balance with such a meeting (or for a single product, with its falling apart at kT/h). They're forward rates, in the limit of high pressure, with any complex in a steady state. An error of 10 kJ/mol changes one eightfold at 300 °C. The shared entropies' error can be tenfold too, and isn't in the spread."}, "known_errors": ["Against measurements on small molecules, ωB97M-V missed three of our five marks. Its reaction enthalpies are off by 7 kJ/mol on average (8%) in 27 cases with no transition metal, which passed, and by 20 (24%) in 14 with one, which missed. Its 16 rates of abstraction are off threefold on average, which passed. Its 12 other rates are off twentyfold, and their changes between like cases by 106%, which missed. The worst are its only two of transition metals: Ti(NMe2)4 with NH3 is ten million times too slow, for no known reason, and Fe(CO)4 with H2, which changes spin, 20,000 times too fast. Its 20 activation energies are off by 7 kJ/mol (42%), which missed. In that order CCSD(T), which lacks that Ti case, is off by 6%, 16%, elevenfold, eightfold and 21%. Four more cases have no calculated rate. Nearly all the rates are of silanes and germanes, and none is of Mo, W, Ru, Rh or Ir, nor of an exchange between centres, a silylation, an addition to an oxo or a transfer of O.", "In 47 random cases with a rate, most of them small, a separate search from other random starts gave one over ten times higher in 1 (2%), by 300,000 times, and over ten times lower in 2.", "DFT refines only the potential's lowest saddle for a stage, unless that fails. "], "molecules": {"Rh(hfac)(CO)": {"spin": "singlet", "other_spins_over_it_kJ_mol": {"triplet": {"ωB97M-V": 22.5, "PW6B95-D3(BJ)": 30.1, "PBE0-D3(BJ)": 24.9, "r²SCAN-D4": 31.2}}, "charges_e": ["Rh +0.31"], "dipole_D": 1.5, "symmetry_number": 1}, "SiH2Cl2": {"spin": "singlet", "reacting_bonds": ["Si–Cl 2.04 Å, order 1.18"], "charges_e": ["Si +0.35"], "dipole_D": 1.23, "symmetry_number": 2}, "Rh(SiH2Cl)(hfac)Cl(CO)": {"spin": "singlet", "reacting_bonds": ["Rh–Si 2.29 Å, order 0.89", "Rh–Cl 2.29 Å, order 0.90"], "charges_e": ["Rh +0.34"], "dipole_D": 1.38, "symmetry_number": 1}}, "the_parted_bond_in_the_product": "Si–Cl 2.63 Å, order 0.28", "reaction_enthalpy_at_298_K_kJ_mol": {"ωB97M-V": -104.7, "PW6B95-D3(BJ)": -106.2, "PBE0-D3(BJ)": -113.2, "r²SCAN-D4": -130.0, "range": "25.3 kJ/mol, 22% of their mean size", "signs": "agree"}, "of_which_zero_point_kJ_mol": 5.0, "reaction_entropy_at_298_K_J_mol_K": -181.5, "ωB97M-V_reaction_free_energy_at_1_bar_kJ_mol": {"100 °C": -36.1, "200 °C": -16.8, "300 °C": 2.3, "400 °C": 21.4}, "paths": [{"whole_spin": "singlet", "tries": 80, "path": "The lowest found. A lower one may exist.", "stages": [{"no_barrier": "On the potential the free reactants can fall together into the product with no barrier. ωB97X-D3(BJ) single points at 21 places on that approach, from +2 to -133 kJ/mol over those molecules in their lowest spins, show none over 4 kJ/mol, though one between two of them wouldn't show, and that functional and basis tend to bind more than ωB97M-V does."}], "lowest_complexes_found": [{"what": "the reactants' complex", "enthalpy_over_the_free_reactants_at_298_K_kJ_mol": {"ωB97M-V": -90.8, "PW6B95-D3(BJ)": -90.6, "PBE0-D3(BJ)": -92.2, "r²SCAN-D4": -98.1, "range": "7.5 kJ/mol, 8% of their mean size", "signs": "agree"}, "entropy_at_298_K_J_mol_K": -174.2, "parting": ["Si–Cl 2.10 Å, order 0.95"], "forming": ["Rh–Si 3.50 Å, order 0.00", "Rh–Cl 2.38 Å, order 0.47"], "charge_on_the_first_reactants_atoms_e": -0.12}]}], "rates": {"no_saddle": "The methods enter only by the reaction's free energy, so their agreement says nothing of the rate's error.", "°C": [100, 200, 300, 400], "log10_rate_constant_cm3_per_molecule_and_s": {"hard spheres": [-9.6, -9.5, -9.5, -9.5]}, "ωB97M-V_log10_chance_per_collision": [0.0, 0.0, 0.0, 0.0], "ωB97M-V_limited_at_300_°C_by": "the reactants' meeting, so this is only a ceiling, and the need to line up can make the real rate far lower"}, "doubts": ["A single product has to lose its energy in collisions, so at a reactor's low pressure the rate can be far lower, or the product may fall apart in another way."], "run_times": ["search over shapes, conformers and spins, with the learned potential OrbMol-v2, 3 runs (5 to 22 atoms): 13 to 164 s each on 4 vCPUs (AMD EPYC, Intel Xeon).", "ωB97X-D3(BJ) relaxations and vibrations, and single points in four functionals, in PySCF (17 atoms): 8,843 s on 16 vCPUs (AMD EPYC).", "ωB97X-D3(BJ) relaxations and vibrations, and single points in four functionals, in PySCF (5 atoms): 66 s on 4 vCPUs (AMD EPYC).", "ωB97X-D3(BJ) relaxations and vibrations, and single points in four functionals, in PySCF (22 atoms): 5,151 s on 32 vCPUs (AMD EPYC).", "search for a reaction's path, with the learned potential OrbMol-v2 (22 atoms): 606 s on 16 vCPUs (AMD EPYC).", "ωB97X-D3(BJ) single points along a path, in PySCF (22 atoms): 5,201 s on 32 vCPUs (AMD EPYC).", "ωB97X-D3(BJ) relaxation of a complex, its vibrations, and single points in four functionals, in PySCF (22 atoms): 5,623 s on 32 vCPUs (Intel Xeon)."]}